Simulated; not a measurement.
{"material": "Pnma MoO₃(100) on Immm Na₂PtO₂(001)", "family": "junctions of semiconductors and insulators", "design": {"substrate": "Na2PtO2", "film": "MoO3", "fit": 1}, "method": "One abrupt interface between two stoichiometric slabs in vacuum, at 0 K, with the film strained to the substrate. Indices are on the axes of each space group's standard setting. Each crystal was relaxed beforehand in r²SCAN+rVV10 in VASP. The learned potential PET-MAD ranked its faces and endings, and with D3 chose the arrangement, and but for magnetic metals and some other magnets set the film's thinning and inner displacements and each slab's far face, which DFT holds as they are. r²SCAN+rVV10 in our DFT code (PAW, 480 eV, dipole correction) relaxed up to 6 Å on each side of the interface, and the same atoms of each slab alone, for up to three pairs of endings. The values are those of the pair with the highest work of separation less the cost of its two cuts, which is the potential's less what the bare slabs gain in DFT. Band edges are those of the unstrained bulk crystals in HSE06, plus any spin–orbit shift from r²SCAN in VASP, lined up by the atoms' potentials in each slab's middle, and followed to the interface along any field there.", "check_against_measurements": {"summary": "The valence offsets were compared with published measurements on 103 pairs, whatever face was measured, and the conduction offsets on 40, many of them derived from measured gaps. They were 0.91 and 0.93 eV off (root mean square). Half of the valence offsets were within 0.38 eV, but 19 missed by over 1 eV, and the worst by 3.9 eV. Sorted afterwards, those with a face that is said to be made neutral by a partly filled plane, or with a warning of a field, did no better than predicting no change, and those with a gap of over 6 eV were about 1.2 eV off. The work and the dipole are unchecked. About a fifth of the library was added after this comparison: most of its magnets, ordered alloys and semimetals, every crystal of over 24 atoms, and those with Pr, Nd or a noble gas.", "properties": {"valence offset": {"bar": "missed, with a mean error in a change of 0.92 eV, against a bar of 0.35 and 1.76 for predicting no change", "least_change_taken_as_resolved": "0.95 eV"}, "conduction offset": {"bar": "missed, with a mean error in a change of 0.70 eV, against a bar of 0.35 and 1.42 for predicting no change", "least_change_taken_as_resolved": "0.95 eV"}}}, "known_limit": "Our DFT code often warns that a k-mesh, which is shifted off Γ, lacks the crystal's symmetry. For 107 bulk crystals with that warning, the HSE06 gaps were within 0.1 eV of VASP's. Its effect on the slabs is untested.", "warnings": ["Nothing tests how far the two crystals would react in time, or whether this interface could be grown. Other faces, endings or oxygen contents can give very different values."], "caution": "Some of these results are doubtful; see the notes after them.", "substrate": {"formula": "Na2PtO2", "space_group": "Immm", "lattice_lengths_A": [3.136, 4.539, 9.351], "face": "(001)", "cells_in_the_ending": 1, "outer_planes_before_relaxing": "Na, O at 0.3 Å, Pt at 1.6 Å, O at 3.0 Å", "on_the_relaxed_bare_face": "each element's outermost atom lies at a depth of 0.0 Å for Na, 0.1 Å for O and 1.5 Å for Pt", "hse06_gap_eV": 3.19, "r2scan_rvv10_gap_without_spin_orbit_coupling_eV": 1.97, "spin_orbit_coupling_included": true, "bare_ionisation_energy_eV": 3.63, "bare_electron_affinity_eV": 0.44}, "film": {"formula": "MoO3", "space_group": "Pnma", "lattice_lengths_A": [13.616, 3.687, 3.901], "face": "(100)", "cells_in_the_ending": 1, "outer_planes_before_relaxing": "O, MoO at 1.8 Å, O at 2.2 Å", "on_the_relaxed_bare_face": "each element's outermost atom lies at a depth of 0.0 Å for O and 1.7 Å for Mo", "note": "The lattice lengths are the unstrained crystal's, and the bare levels the strained film's.", "hse06_gap_eV": 3.2, "r2scan_rvv10_gap_without_spin_orbit_coupling_eV": 2.25, "spin_orbit_coupling_included": true, "bare_ionisation_energy_eV": 9.52, "bare_electron_affinity_eV": 6.32}, "fit": "6 cells of MoO₃(100) on 6 of Na₂PtO₂(001), with [001] along [210], in 85.4 Å² and 264 atoms; the film is strained by +0.6% and −1.6% in the plane and +0.8% along its normal", "values": {"valence_offset_eV": -2.16, "conduction_offset_eV": -2.14, "work_of_separation_J_per_m2": 0.95, "shortest_distance_across_A": 2.23, "interface_dipole_eV": 3.74, "alignment": "staggered (type II), with the lower conduction edge in MoO₃ and the higher valence edge in Na₂PtO₂"}, "standard_errors": {}, "definitions": {"valence_offset_eV": "The film's valence edge less the substrate's.", "conduction_offset_eV": "The film's conduction edge less the substrate's.", "work_of_separation_J_per_m2": "The energy to part the interface into two relaxed slabs, with the film still strained.", "shortest_distance_across_A": "The shortest distance between an atom of the substrate and one of the film.", "interface_dipole_eV": "How far joining raises the film's levels against the substrate's, from where a common vacuum level puts them."}, "search": ["the learned potential PET-MAD, with D3's dispersion, relaxed 32 placings, and has a work of separation of 1.14 J/m² for this one", "Na₂PtO₂ ends, before relaxing and in one cell of its face, in Na, O at 0.3 Å, Pt at 1.6 Å, O at 3.0 Å", "MoO₃ ends, before relaxing and in one cell of its face, in O, MoO at 1.8 Å, O at 2.2 Å"], "other_endings": [], "bonding": "shortest distance across 2.23 Å (O–Na, the film's atom first); contacts within 1.17 times their covalent radii and 0.7 Å of both atoms' shortest: O–Na 10.5 per nm² at 2.23–2.68 Å", "structure": {"cell_A": [[6.272, 4.539, 0.0], [-6.272, 9.078, 0.0], [0.0, 0.0, 53.76]], "symbols": "Na O Pt O Na Na O Pt O Na Na O Pt O Na Na O Pt O Na Na O Pt O Na Na O Pt O Na Na O Pt O Na Na O Pt O Na Na O Pt O Na Na O Pt O Na Na O Pt O Na Na O Pt O Na Na O Pt O Na Na O Pt O Na Na O Pt O Na Na O Pt O Na Na O Pt O Na Na O Pt O Na Na O Pt O Na Na O Pt O Na Na O Pt O Na Na O Pt O Na Na O Pt O Na Na O Pt O Na O Mo O O O O Mo O O Mo O O O O Mo O O Mo O O O O Mo O O Mo O O O O Mo O O Mo O O O O Mo O O Mo O O O O Mo O O Mo O O O O Mo O O Mo O O O O Mo O O Mo O O O O Mo O O Mo O O O O Mo O O Mo O O O O Mo O O Mo O O O O Mo O O Mo O O O O Mo O O Mo O O O O Mo O O Mo O O O O Mo O O Mo O O O O Mo O O Mo O O O O Mo O O Mo O O O O Mo O", "substrate_atoms": 120, "positions_from_the_learned_potential_A": [[-0.0, 9.09, 7.21], [-3.13, 6.82, 7.38], [-1.56, 6.81, 8.68], [-3.13, 6.81, 10.01], [3.13, 9.08, 10.4], [-1.56, 6.81, 11.74], [-1.57, 9.08, 12.1], [-3.14, 9.08, 13.42], [-1.57, 9.08, 14.75], [-1.57, 6.81, 15.07], [-0.0, 9.08, 16.45], [-3.14, 6.81, 16.77], [-1.57, 6.81, 18.1], [0.0, 6.81, 19.4], [-3.13, 4.54, 19.74], [-1.57, 6.8, 21.14], [-1.57, 9.06, 21.43], [-3.14, 4.63, 22.72], [-1.58, 4.61, 23.99], [-1.24, 6.91, 24.45], [-0.0, 0.01, 7.21], [3.14, 2.28, 7.38], [-1.56, 11.35, 8.68], [-3.13, 11.35, 10.01], [-3.14, 9.08, 10.4], [-1.56, 11.35, 11.74], [4.7, 4.54, 12.1], [3.14, 4.54, 13.42], [4.7, 4.54, 14.75], [-1.57, 11.35, 15.07], [-0.0, 13.62, 16.45], [-3.14, 11.35, 16.77], [-1.57, 11.35, 18.1], [-0.0, 11.36, 19.4], [-3.14, 9.08, 19.75], [-1.57, 11.35, 21.2], [4.7, 4.55, 21.45], [-3.13, 9.09, 22.75], [-1.54, 9.15, 23.97], [-1.67, 11.29, 24.86], [3.14, 4.55, 7.21], [0.0, 2.28, 7.38], [1.57, 2.27, 8.68], [0.01, 2.27, 10.01], [6.27, 4.54, 10.4], [1.57, 2.27, 11.74], [1.57, 4.54, 12.1], [-0.0, 4.54, 13.42], [1.57, 4.54, 14.75], [1.57, 2.27, 15.07], [3.14, 4.54, 16.45], [0.0, 2.27, 16.77], [1.57, 2.27, 18.1], [3.14, 2.28, 19.4], [-0.0, 0.0, 19.76], [1.57, 2.26, 21.2], [1.57, 4.52, 21.45], [6.27, 4.54, 22.76], [-4.71, 9.06, 23.99], [1.46, 2.1, 24.82], [-3.14, 4.55, 7.21], [0.0, 6.82, 7.38], [1.57, 6.81, 8.68], [0.01, 6.81, 10.01], [-0.0, 4.54, 10.4], [1.57, 6.81, 11.74], [1.57, 9.08, 12.1], [-0.0, 9.08, 13.42], [1.57, 9.08, 14.75], [1.57, 6.81, 15.07], [3.14, 9.08, 16.45], [-0.0, 6.81, 16.77], [1.57, 6.81, 18.1], [3.13, 6.81, 19.41], [0.02, 4.54, 19.76], [1.57, 6.82, 21.27], [1.58, 9.11, 21.4], [0.01, 4.51, 22.76], [1.58, 4.41, 24.0], [1.47, 5.56, 25.95], [-3.14, 9.09, 7.21], [0.0, 11.36, 7.38], [-4.7, 6.81, 8.68], [0.01, 11.35, 10.01], [-0.0, 9.08, 10.4], [-4.7, 6.81, 11.74], [-4.7, 9.08, 12.1], [0.0, 13.62, 13.42], [-4.7, 9.08, 14.75], [-4.7, 6.81, 15.07], [-3.14, 9.08, 16.45], [0.0, 11.35, 16.77], [1.57, 11.35, 18.1], [-3.14, 6.82, 19.4], [0.0, 9.08, 19.74], [-4.7, 6.83, 21.2], [-4.71, 9.08, 21.45], [0.01, 9.16, 22.71], [1.57, 9.38, 23.9], [-4.68, 6.93, 24.89], [-0.0, 4.55, 7.21], [3.14, 6.82, 7.38], [-1.56, 2.27, 8.68], [3.14, 6.81, 10.01], [3.13, 4.54, 10.4], [-1.56, 2.27, 11.74], [-1.57, 4.54, 12.1], [3.14, 9.08, 13.42], [-1.57, 4.54, 14.75], [-1.57, 2.27, 15.07], [-0.0, 4.54, 16.45], [3.14, 6.81, 16.77], [4.7, 6.81, 18.1], [0.0, 2.27, 19.4], [3.14, 4.54, 19.77], [-1.56, 2.27, 21.18], [-1.55, 4.53, 21.44], [3.14, 4.5, 22.77], [4.71, 4.5, 24.0], [4.34, 6.93, 24.64], [3.17, 7.3, 46.55], [3.3, 7.39, 44.89], [-1.57, 3.87, 44.66], [2.02, 8.74, 44.35], [-0.06, 4.97, 42.5], [-2.73, 5.31, 42.21], [-1.33, 6.33, 41.97], [-1.21, 6.41, 40.3], [-1.73, 3.76, 39.68], [-1.85, 3.67, 38.01], [-0.1, 4.9, 37.78], [-2.66, 5.34, 37.47], [-1.63, 3.83, 35.64], [2.09, 8.81, 35.34], [-2.43, 5.49, 35.1], [-2.54, 5.4, 33.44], [3.21, 7.29, 32.82], [3.33, 7.37, 31.16], [-1.53, 3.85, 30.92], [2.08, 8.76, 30.59], [-0.05, 4.92, 28.82], [-2.67, 5.31, 28.28], [-1.25, 6.34, 28.25], [-0.81, 6.35, 26.58], [0.04, 5.03, 46.55], [0.16, 5.12, 44.89], [1.56, 6.14, 44.66], [-1.12, 6.47, 44.35], [3.08, 7.24, 42.5], [0.4, 7.58, 42.21], [1.8, 8.59, 41.97], [1.92, 8.68, 40.3], [1.4, 6.03, 39.68], [1.29, 5.94, 38.01], [3.03, 7.17, 37.78], [0.48, 7.61, 37.47], [1.51, 6.1, 35.64], [-1.05, 6.54, 35.34], [0.71, 7.76, 35.1], [0.59, 7.67, 33.44], [0.07, 5.02, 32.82], [0.18, 5.11, 31.16], [1.58, 6.14, 30.91], [-1.11, 6.48, 30.5], [3.13, 7.23, 28.86], [0.45, 7.56, 28.56], [1.88, 8.54, 28.27], [2.04, 8.36, 26.59], [1.08, 10.33, 46.55], [1.21, 10.41, 44.89], [-3.66, 6.9, 44.66], [-0.07, 11.77, 44.35], [-2.15, 8.0, 42.5], [-4.82, 8.34, 42.21], [-3.42, 9.35, 41.97], [-3.3, 9.44, 40.3], [-3.82, 6.79, 39.68], [-3.94, 6.7, 38.01], [-2.19, 7.93, 37.78], [-4.75, 8.37, 37.47], [-3.72, 6.85, 35.64], [-0.0, 11.84, 35.34], [-4.52, 8.52, 35.1], [-4.63, 8.42, 33.44], [1.12, 10.31, 32.82], [1.23, 10.4, 31.16], [-3.64, 6.9, 30.89], [-0.01, 11.78, 30.49], [-2.14, 7.99, 28.54], [-4.78, 8.36, 28.25], [-3.37, 9.42, 28.18], [-3.28, 9.84, 26.52], [-2.06, 8.06, 46.55], [-1.93, 8.14, 44.89], [-0.53, 9.17, 44.66], [-3.21, 9.5, 44.35], [0.99, 10.27, 42.5], [-1.69, 10.61, 42.21], [-0.29, 11.62, 41.97], [-0.17, 11.7, 40.3], [-0.69, 9.06, 39.68], [-0.8, 8.97, 38.01], [0.94, 10.2, 37.78], [-1.61, 10.64, 37.47], [-0.58, 9.12, 35.64], [-3.14, 9.57, 35.34], [-1.38, 10.79, 35.1], [-1.5, 10.69, 33.44], [-2.02, 8.05, 32.82], [-1.91, 8.13, 31.16], [-0.5, 9.16, 30.89], [-3.16, 9.47, 30.51], [1.07, 10.25, 28.68], [-1.62, 10.6, 28.44], [-0.19, 11.59, 28.2], [-0.07, 11.57, 26.48], [5.26, 4.27, 46.55], [5.39, 4.36, 44.89], [0.52, 0.85, 44.66], [4.11, 5.72, 44.35], [2.04, 1.95, 42.5], [-0.64, 2.29, 42.21], [0.76, 3.3, 41.97], [0.88, 3.38, 40.3], [0.36, 0.74, 39.68], [0.24, 0.65, 38.01], [1.99, 1.88, 37.78], [-0.57, 2.32, 37.47], [0.46, 0.8, 35.64], [4.18, 5.78, 35.34], [-0.34, 2.47, 35.1], [-0.45, 2.37, 33.44], [5.3, 4.26, 32.82], [5.42, 4.34, 31.17], [0.56, 0.82, 30.9], [4.15, 5.67, 30.55], [2.06, 1.95, 28.82], [-0.63, 2.22, 28.48], [0.76, 3.26, 28.36], [0.92, 3.35, 26.64], [2.13, 2.0, 46.55], [2.25, 2.09, 44.89], [3.65, 3.12, 44.66], [0.97, 3.45, 44.35], [5.17, 4.22, 42.5], [2.49, 4.55, 42.21], [3.9, 5.57, 41.97], [4.01, 5.65, 40.3], [3.49, 3.01, 39.68], [3.38, 2.92, 38.01], [5.12, 4.15, 37.78], [2.57, 4.59, 37.47], [3.6, 3.07, 35.64], [1.04, 3.51, 35.34], [2.8, 4.74, 35.1], [2.68, 4.64, 33.44], [2.16, 1.99, 32.82], [2.29, 2.06, 31.16], [3.71, 3.07, 30.9], [1.03, 3.44, 30.58], [5.17, 4.18, 28.56], [2.49, 4.56, 28.43], [3.92, 5.56, 28.28], [3.87, 5.87, 26.58]], "relaxed_positions_A": [[-0.0, 9.09, 7.21], [-3.13, 6.82, 7.38], [-1.56, 6.81, 8.68], [-3.13, 6.81, 10.01], [3.13, 9.08, 10.4], [-1.56, 6.81, 11.74], [-1.57, 9.08, 12.1], [-3.14, 9.08, 13.42], [-1.57, 9.08, 14.75], [-1.57, 6.81, 15.07], [0.0, 9.08, 16.45], [-3.14, 6.81, 16.77], [-1.57, 6.81, 18.1], [0.0, 6.81, 19.42], [-3.13, 4.54, 19.71], [-1.57, 6.8, 21.12], [-1.57, 9.05, 21.43], [-3.14, 4.65, 22.7], [-1.58, 4.6, 23.98], [-1.25, 6.91, 24.44], [-0.0, 0.01, 7.21], [3.14, 2.28, 7.38], [-1.56, 11.35, 8.68], [-3.13, 11.35, 10.01], [-3.14, 9.08, 10.4], [-1.56, 11.35, 11.74], [4.7, 4.54, 12.1], [3.14, 4.54, 13.42], [4.7, 4.54, 14.75], [-1.57, 11.35, 15.07], [0.0, 13.62, 16.45], [-3.14, 11.35, 16.77], [-1.57, 11.35, 18.1], [-0.0, 11.35, 19.41], [-3.14, 9.08, 19.72], [-1.57, 11.35, 21.17], [4.7, 4.55, 21.43], [-3.13, 9.1, 22.72], [-1.54, 9.16, 23.96], [-1.66, 11.28, 24.86], [3.14, 4.55, 7.21], [0.0, 2.28, 7.38], [1.57, 2.27, 8.68], [0.01, 2.27, 10.01], [6.27, 4.54, 10.4], [1.57, 2.27, 11.74], [1.57, 4.54, 12.1], [0.0, 4.54, 13.42], [1.57, 4.54, 14.75], [1.57, 2.27, 15.07], [3.14, 4.54, 16.45], [0.0, 2.27, 16.77], [1.57, 2.27, 18.1], [3.14, 2.27, 19.41], [-0.01, 0.0, 19.72], [1.57, 2.26, 21.17], [1.57, 4.52, 21.45], [6.27, 4.52, 22.73], [-4.7, 9.05, 23.96], [1.47, 2.07, 24.81], [-3.14, 4.55, 7.21], [0.0, 6.82, 7.38], [1.57, 6.81, 8.68], [0.01, 6.81, 10.01], [-0.0, 4.54, 10.4], [1.57, 6.81, 11.74], [1.57, 9.08, 12.1], [0.0, 9.08, 13.42], [1.57, 9.08, 14.75], [1.57, 6.81, 15.07], [3.14, 9.08, 16.45], [0.0, 6.81, 16.77], [1.57, 6.81, 18.1], [3.13, 6.81, 19.42], [0.02, 4.54, 19.73], [1.57, 6.83, 21.24], [1.58, 9.13, 21.38], [0.01, 4.52, 22.75], [1.58, 4.41, 23.99], [1.48, 5.54, 25.98], [-3.14, 9.09, 7.21], [0.0, 11.36, 7.38], [-4.7, 6.81, 8.68], [0.01, 11.35, 10.01], [-0.0, 9.08, 10.4], [-4.7, 6.81, 11.74], [-4.7, 9.08, 12.1], [0.0, 13.62, 13.42], [-4.7, 9.08, 14.75], [-4.7, 6.81, 15.07], [-3.14, 9.08, 16.45], [0.0, 11.35, 16.77], [1.57, 11.35, 18.1], [-3.14, 6.81, 19.41], [0.01, 9.08, 19.7], [-4.7, 6.84, 21.17], [-4.71, 9.08, 21.43], [0.01, 9.19, 22.69], [1.57, 9.46, 23.86], [-4.68, 6.97, 24.93], [-0.0, 4.55, 7.21], [3.14, 6.82, 7.38], [-1.56, 2.27, 8.68], [3.14, 6.81, 10.01], [3.13, 4.54, 10.4], [-1.56, 2.27, 11.74], [-1.57, 4.54, 12.1], [3.14, 9.08, 13.42], [-1.57, 4.54, 14.75], [-1.57, 2.27, 15.07], [0.0, 4.54, 16.45], [3.14, 6.81, 16.77], [4.7, 6.81, 18.1], [0.0, 2.27, 19.41], [3.13, 4.54, 19.73], [-1.56, 2.26, 21.15], [-1.55, 4.52, 21.44], [3.14, 4.5, 22.74], [4.71, 4.49, 23.98], [4.33, 6.93, 24.65], [3.14, 7.27, 46.55], [3.26, 7.35, 44.89], [-1.61, 3.84, 44.66], [1.99, 8.71, 44.34], [-0.09, 4.94, 42.49], [-2.77, 5.28, 42.2], [-1.36, 6.29, 41.96], [-1.25, 6.37, 40.29], [-1.77, 3.73, 39.67], [-1.88, 3.64, 38.01], [-0.14, 4.87, 37.77], [-2.69, 5.31, 37.47], [-1.66, 3.79, 35.63], [2.06, 8.77, 35.33], [-2.46, 5.46, 35.1], [-2.57, 5.36, 33.43], [3.18, 7.25, 32.81], [3.31, 7.35, 31.15], [-1.55, 3.81, 30.93], [2.06, 8.73, 30.61], [-0.1, 4.87, 28.85], [-2.68, 5.28, 28.29], [-1.2, 6.35, 28.25], [-0.86, 6.32, 26.56], [0.0, 5.0, 46.55], [0.13, 5.08, 44.89], [1.53, 6.11, 44.66], [-1.15, 6.44, 44.34], [3.05, 7.21, 42.49], [0.37, 7.55, 42.2], [1.77, 8.56, 41.96], [1.89, 8.64, 40.29], [1.37, 6.0, 39.67], [1.25, 5.91, 38.01], [3.0, 7.14, 37.77], [0.45, 7.58, 37.47], [1.48, 6.06, 35.63], [-1.08, 6.51, 35.33], [0.67, 7.73, 35.1], [0.56, 7.63, 33.43], [0.04, 4.99, 32.81], [0.16, 5.08, 31.15], [1.56, 6.11, 30.93], [-1.12, 6.44, 30.56], [3.06, 7.16, 28.87], [0.45, 7.53, 28.52], [1.92, 8.58, 28.23], [2.02, 8.38, 26.56], [1.05, 10.29, 46.55], [1.17, 10.38, 44.89], [-3.7, 6.87, 44.66], [-0.11, 11.74, 44.34], [-2.18, 7.97, 42.49], [-4.86, 8.3, 42.2], [-3.45, 9.32, 41.96], [-3.34, 9.4, 40.29], [-3.86, 6.75, 39.67], [-3.97, 6.66, 38.01], [-2.23, 7.9, 37.77], [-4.78, 8.33, 37.47], [-3.75, 6.82, 35.63], [-0.03, 11.8, 35.33], [-4.55, 8.48, 35.1], [-4.66, 8.39, 33.43], [1.09, 10.28, 32.81], [1.21, 10.37, 31.15], [-3.66, 6.86, 30.91], [-0.04, 11.74, 30.55], [-2.18, 7.93, 28.62], [-4.78, 8.33, 28.29], [-3.29, 9.44, 28.18], [-3.29, 9.73, 26.5], [-2.09, 8.02, 46.55], [-1.96, 8.11, 44.89], [-0.56, 9.13, 44.66], [-3.24, 9.47, 44.34], [0.96, 10.23, 42.49], [-1.72, 10.57, 42.2], [-0.32, 11.59, 41.96], [-0.2, 11.67, 40.29], [-0.72, 9.02, 39.67], [-0.84, 8.93, 38.01], [0.91, 10.16, 37.77], [-1.64, 10.6, 37.47], [-0.61, 9.09, 35.63], [-3.17, 9.53, 35.33], [-1.42, 10.75, 35.1], [-1.53, 10.66, 33.43], [-2.05, 8.01, 32.81], [-1.93, 8.1, 31.15], [-0.52, 9.12, 30.91], [-3.18, 9.45, 30.56], [0.99, 10.2, 28.72], [-1.64, 10.6, 28.41], [-0.14, 11.65, 28.2], [-0.1, 11.64, 26.48], [5.23, 4.24, 46.55], [5.35, 4.33, 44.89], [0.49, 0.81, 44.66], [4.08, 5.68, 44.34], [2.0, 1.91, 42.49], [-0.68, 2.25, 42.2], [0.73, 3.27, 41.96], [0.85, 3.35, 40.29], [0.33, 0.7, 39.67], [0.21, 0.61, 38.01], [1.96, 1.84, 37.77], [-0.6, 2.28, 37.47], [0.43, 0.77, 35.63], [4.15, 5.75, 35.33], [-0.37, 2.43, 35.1], [-0.48, 2.34, 33.43], [5.27, 4.23, 32.81], [5.39, 4.31, 31.15], [0.53, 0.8, 30.92], [4.12, 5.65, 30.59], [2.0, 1.89, 28.83], [-0.65, 2.21, 28.47], [0.8, 3.27, 28.32], [0.85, 3.33, 26.6], [2.09, 1.97, 46.55], [2.22, 2.06, 44.89], [3.62, 3.08, 44.66], [0.94, 3.41, 44.34], [5.14, 4.18, 42.49], [2.46, 4.52, 42.2], [3.86, 5.53, 41.96], [3.98, 5.62, 40.29], [3.46, 2.97, 39.67], [3.35, 2.88, 38.01], [5.09, 4.11, 37.77], [2.54, 4.55, 37.47], [3.57, 3.04, 35.63], [1.01, 3.48, 35.33], [2.76, 4.7, 35.1], [2.65, 4.6, 33.43], [2.13, 1.96, 32.81], [2.27, 2.04, 31.15], [3.68, 3.04, 30.92], [1.01, 3.42, 30.61], [5.13, 4.14, 28.72], [2.47, 4.53, 28.38], [3.96, 5.57, 28.28], [3.91, 5.8, 26.58]], "largest_force_eV_per_A": 0.121}, "notes_on_the_results": {"warnings": ["The joined cell has next to no gap in r²SCAN, so the offsets depend on how the states there are filled.", "The joined cell has rearranged, moving an atom of Na in Na₂PtO₂ by 2.0 Å, and another search could end elsewhere.", "The crystals have begun to react or mix, and the values include that. These atoms have lost at least half of their shortest bonds to their own crystal, and are bonded to the other: 1 Na of Na₂PtO₂ (from O to O)."]}, "run_times": ["structure search with the learned potential PET-MAD and D3 (264 atoms): 1,214 s on 16 vCPUs (AMD EPYC).", "r²SCAN+rVV10 potentials and edges of a bulk crystal in our DFT code, 2 runs (5 to 16 atoms): 5 to 6 s each on 16 vCPUs (AMD EPYC).", "HSE06 band edges of a bulk crystal in our DFT code, 2 runs (5 to 16 atoms): 7 to 13 s each on 16 vCPUs (AMD EPYC, Intel Xeon).", "r²SCAN+rVV10 relaxation of a slab in our DFT code, 3 runs (120 to 264 atoms): 131 to 2,694 s each on 16 vCPUs (AMD EPYC, Intel Xeon).", "r²SCAN+rVV10 single point of a slab in our DFT code, 3 runs (120 to 264 atoms): 75 to 586 s each on 16 vCPUs (AMD EPYC, Intel Xeon)."]}